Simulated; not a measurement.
{"material": "Pm-3m TmTl(100) on Pnma SrSnO₃(010)", "family": "metals on semiconductors and insulators", "design": {"substrate": "SrSnO3", "film": "TmTl", "fit": 1}, "method": "One abrupt interface between two stoichiometric slabs in vacuum, at 0 K, with the film strained to the substrate. The bulk runs that line the slabs up are on that build too, but HSE06's edges are from an earlier one, and keep the places that they have there against the middle of r²SCAN+rVV10's gap. Indices are on the axes of each space group's standard setting. Each crystal was relaxed beforehand in r²SCAN+rVV10 in VASP. The learned potential PET-MAD ranked its faces and endings, and with D3 chose the arrangement, and but for magnetic metals and some other magnets set the film's thinning and inner displacements and each slab's far face, which DFT holds as they are. On earlier builds of our DFT code (PAW, 480 eV, dipole correction), r²SCAN+rVV10 first relaxed up to 6 Å on each side of the interface, and the same atoms of each slab alone, for up to three pairs of endings. The values are those of the pair with the highest work of separation less the cost of its two cuts, which is the potential's less what the bare slabs gain in DFT. Band edges are those of the unstrained bulk crystals in HSE06, plus any spin–orbit shift, lined up by the atoms' potentials in each slab's middle, and followed to the interface along any field there. The spin–orbit shifts of SrSnO₃ are from r²SCAN in VASP.", "check_against_measurements": {"summary": "The barriers were compared with published measurements on 249 pairs, whatever face was measured and with a pair's two barriers related by its measured gap, and were 0.45 eV off for electrons and 0.53 for holes (root mean square), with the largest misses on wide gaps. Their differences between two substrates under one metal beat predicting none, though for electrons only narrowly without the gaps of over 5 eV, but those between two metals on one substrate didn't: they were 0.44 eV off against 0.38, though 70% of those measured at 0.2 eV or more had the right sign. The works were compared with those of 62 pairs, mostly from liquid drops on ceramics or glass and then raised by 28% (the median by which the solid metals' calculated surface energies exceed their liquids' measured surface tensions), and were 0.76 J/m² too high on average, most of all on nitrides, SiC and diamond, and their differences were worse than predicting none (1.04 against 0.54 J/m²). The dipole is unchecked. Where two metals' barriers were calculated to differ by 0.65 eV or more, the measured difference was typically a third of that, so a ranking of metals is the calculation's, and may not hold in real contacts. The 25 electron barriers that were calculated at 0.6 eV or less, with 1.5 eV or more for holes, were 0.5 eV too low on average. About a fifth of the library was added after this comparison: most of its magnets, ordered alloys and semimetals, every crystal of over 24 atoms, and those with Pr, Nd or a noble gas. Eleven electron barriers with those metals, seven of them Cr's, were then 0.77 eV off, or 0.43 without Cr on BN, which was 2.2 eV too low. Three more were stopped unfinished.", "properties": {"electron barrier": {"bar": "missed, with an error in a change of substrate of 0.63 eV, against a bar of 0.40 and 1.31 for predicting no change", "least_change_taken_as_resolved": "0.65 eV"}, "hole barrier": {"bar": "missed, with an error in a change of substrate of 0.80 eV, against a bar of 0.40 and 1.71 for predicting no change", "least_change_taken_as_resolved": "0.8 eV"}}, "failed": {"a barrier's change between two metals on one substrate": "an error of 0.44 eV, against a bar of 0.40 and 0.38 for predicting no change", "work of separation": "an error in a change of 1.04 J/m², against a bar of 0.45 and 0.54 for predicting no change"}}, "known_limit": "Against measurements of liquid metals on crystals with a gap, this method's works of separation did worse than predicting no change. They are those of ideal, clean faces, and can be many times the measured ones, above all on diamond, SiC and nitrides.", "warnings": ["Nothing tests how far the two crystals would react in time, or whether this interface could be grown. Other faces, endings or oxygen contents can give very different values."], "caution": "Some of these results are doubtful; see the notes after them.", "substrate": {"formula": "SrSnO3", "space_group": "Pnma", "lattice_lengths_A": [5.719, 8.081, 5.718], "face": "(010)", "cells_in_the_ending": 1, "outer_planes_before_relaxing": "Sn₂O₂, O₂ at 0.6 Å, Sr₂O₂ at 2.3 Å", "on_the_relaxed_bare_face": "each element's outermost atom lies at a depth of 0.0 Å for O, 0.3 Å for Sn and 2.2 Å for Sr", "hse06_gap_eV": 3.57, "r2scan_rvv10_gap_without_spin_orbit_coupling_eV": 2.65, "spin_orbit_coupling_included": true, "bare_ionisation_energy_eV": 7.09, "bare_electron_affinity_eV": 3.51}, "film": {"formula": "TmTl", "space_group": "Pm-3m", "lattice_lengths_A": [3.707, 3.707, 3.707], "face": "(100)", "cells_in_the_ending": 1, "outer_planes_before_relaxing": "Tm, Tl at 1.9 Å", "on_the_relaxed_bare_face": "each element's outermost atom lies at a depth of 0.0 Å for Tm and 1.8 Å for Tl", "note": "The lattice lengths are the unstrained crystal's, and the bare levels the strained film's.", "bare_work_function_eV": 3.5}, "fit": "5 cells of TmTl(100) on 2 of SrSnO₃(010), with [02-1] along [101], in 65.4 Å² and 140 atoms; the film is strained by −2.4% and −2.5% in the plane and +5.4% along its normal", "values": {"electron_barrier_eV": -0.13, "hole_barrier_eV": 3.7, "work_of_separation_J_per_m2": 4.2, "shortest_distance_across_A": 2.06, "interface_dipole_eV": 0.11}, "standard_errors": {"electron_barrier_eV": 0.2, "hole_barrier_eV": 0.2, "interface_dipole_eV": 0.2}, "definitions": {"electron_barrier_eV": "The substrate's conduction edge less the Fermi level.", "hole_barrier_eV": "The Fermi level less the substrate's valence edge.", "work_of_separation_J_per_m2": "The energy to part the interface into two relaxed slabs, with the film still strained.", "shortest_distance_across_A": "The shortest distance between an atom of the substrate and one of the film.", "interface_dipole_eV": "How far joining raises the film's levels against the substrate's, from where a common vacuum level puts them.", "standard_errors": "Rough allowances for tied endings, a field in a slab, charge in r²SCAN's bands or a semimetal's gap on the k-mesh. They aren't statistical, and leave out the method's own error."}, "search": ["the learned potential PET-MAD, with D3's dispersion, relaxed 32 placings of 4 pairs of endings, and has a work of separation of 4.17 J/m² for this one", "SrSnO₃ ends, before relaxing and in one cell of its face, in Sn₂O₂, O₂ at 0.6 Å, Sr₂O₂ at 2.3 Å", "TmTl ends, before relaxing and in one cell of its face, in Tm, Tl at 1.9 Å", "the potential has no spin, and was given Y in place of Tm"], "other_endings": [], "bonding": "shortest distance across 2.06 Å (Tm–O, the film's atom first); contacts within 1.17 times their covalent radii and 0.7 Å of both atoms' shortest: Tm–O 15.3 per nm² at 2.06–2.31 Å", "structure": {"cell_A": [[5.718, 5.719, 0.0], [-5.718, 5.719, 0.0], [0.0, 0.0, 48.0]], "symbols": "Sr Sr O O O O Sn Sn O O Sr Sr O O O O Sn Sn O O Sr Sr O O O O Sn Sn O O Sr Sr O O O O Sn Sn O O Sr Sr O O O O Sn Sn O O Sr Sr O O O O Sn Sn O O Sr Sr O O O O Sn Sn O O Sr Sr O O O O Sn Sn O O Sr Sr O O O O Sn Sn O O Sr Sr O O O O Sn Sn O O Tl Tm Tl Tm Tl Tm Tl Tm Tl Tm Tl Tm Tl Tm Tl Tm Tl Tm Tl Tm Tl Tm Tl Tm Tl Tm Tl Tm Tl Tm Tl Tm Tl Tm Tl Tm Tl Tm Tl Tm", "substrate_atoms": 100, "positions_from_the_learned_potential_A": [[2.77, 5.52, 6.86], [0.09, 8.39, 6.86], [2.56, 2.95, 6.69], [-5.42, 5.81, 6.69], [-1.68, 6.89, 8.49], [-1.18, 9.75, 8.48], [-2.85, 8.56, 8.7], [-0.01, 11.42, 8.7], [1.67, 4.52, 8.98], [1.19, 1.66, 8.98], [-2.88, 5.88, 10.76], [0.02, 3.02, 10.76], [-2.49, 8.5, 10.73], [5.35, 5.64, 10.73], [1.24, 1.62, 12.47], [1.62, 4.47, 12.47], [0.0, 0.0, 12.75], [2.86, 2.86, 12.75], [-1.24, 9.82, 13.03], [-1.62, 6.96, 13.03], [2.89, 5.57, 14.77], [-0.03, 8.43, 14.77], [2.48, 2.93, 14.77], [-5.34, 5.79, 14.77], [-1.62, 6.96, 16.51], [-1.24, 9.82, 16.51], [2.86, 2.86, 16.79], [0.0, 0.0, 16.79], [1.62, 4.47, 17.07], [1.24, 1.62, 17.07], [-2.89, 5.87, 18.81], [0.03, 3.01, 18.81], [-2.48, 8.51, 18.81], [5.34, 5.65, 18.81], [1.36, 1.57, 20.69], [1.51, 4.38, 20.62], [-5.7, 5.73, 20.82], [2.9, 2.91, 20.82], [-1.32, 9.95, 21.16], [-1.49, 7.13, 21.16], [2.78, 5.73, 22.62], [-0.2, 8.47, 22.97], [2.63, 3.06, 23.02], [-5.2, 5.58, 22.86], [-1.54, 7.01, 24.8], [-0.77, 9.83, 25.1], [2.87, 3.24, 25.08], [0.01, 0.31, 24.74], [2.34, 5.3, 25.14], [0.58, 3.12, 25.33], [-2.94, 5.52, 6.86], [0.09, 2.67, 6.86], [2.56, 8.66, 6.69], [0.3, 5.81, 6.69], [4.04, 6.89, 8.49], [-1.18, 4.03, 8.48], [2.87, 8.56, 8.7], [-0.01, 5.71, 8.7], [-4.04, 4.52, 8.98], [1.19, 7.38, 8.98], [2.84, 5.88, 10.76], [0.02, 8.74, 10.76], [-2.49, 2.78, 10.73], [-0.37, 5.64, 10.73], [1.24, 7.33, 12.47], [-4.1, 4.47, 12.47], [0.0, 5.72, 12.75], [2.86, 8.58, 12.75], [-1.24, 4.1, 13.03], [4.1, 6.96, 13.03], [-2.83, 5.57, 14.77], [-0.03, 2.71, 14.77], [2.48, 8.65, 14.77], [0.38, 5.79, 14.77], [4.1, 6.96, 16.51], [-1.24, 4.1, 16.51], [2.86, 8.58, 16.79], [0.0, 5.72, 16.79], [-4.1, 4.47, 17.07], [1.24, 7.33, 17.07], [2.83, 5.87, 18.81], [0.03, 8.73, 18.81], [-2.48, 2.79, 18.81], [-0.38, 5.65, 18.81], [1.36, 7.21, 20.52], [-4.17, 4.42, 20.49], [-0.02, 5.75, 20.81], [2.82, 8.6, 20.82], [-1.39, 4.25, 21.11], [4.24, 7.11, 21.06], [-2.77, 5.79, 22.76], [0.05, 2.9, 22.6], [2.21, 8.46, 22.86], [0.34, 5.73, 22.92], [4.28, 7.09, 23.94], [-1.6, 4.21, 24.1], [3.01, 8.42, 24.74], [-0.07, 5.24, 24.91], [-3.59, 5.5, 27.2], [0.58, 7.97, 27.16], [-3.66, 5.81, 41.31], [0.91, 2.38, 39.46], [-3.66, 5.81, 37.49], [0.91, 2.38, 35.45], [-3.67, 5.81, 33.5], [0.87, 2.48, 31.37], [-3.71, 5.84, 29.84], [0.93, 2.09, 27.13], [-0.23, 4.66, 41.31], [-1.38, 6.95, 39.46], [-0.23, 4.67, 37.49], [-1.38, 6.95, 35.45], [-0.23, 4.66, 33.5], [-1.38, 6.93, 31.46], [-0.06, 4.72, 29.23], [-1.5, 6.91, 26.94], [0.91, 8.09, 41.31], [-0.24, 10.38, 39.46], [0.91, 8.1, 37.49], [-0.23, 10.38, 35.45], [0.91, 8.09, 33.5], [-0.37, 10.42, 31.45], [0.87, 8.1, 29.8], [-0.01, 10.05, 27.18], [4.34, 6.95, 41.31], [-2.52, 3.52, 39.46], [4.34, 6.95, 37.49], [-2.52, 3.52, 35.45], [4.34, 6.95, 33.5], [-2.41, 3.45, 31.45], [4.36, 6.76, 29.14], [-2.53, 3.69, 27.78], [3.2, 3.52, 41.31], [2.05, 5.81, 39.46], [3.2, 3.52, 37.49], [2.05, 5.81, 35.45], [3.2, 3.52, 33.5], [2.1, 5.74, 31.39], [3.18, 3.52, 29.21], [1.9, 6.16, 27.04]], "relaxed_positions_A": [[2.77, 5.52, 6.86], [0.09, 8.39, 6.86], [2.56, 2.95, 6.69], [-5.42, 5.81, 6.69], [-1.68, 6.89, 8.49], [-1.18, 9.75, 8.48], [-2.85, 8.56, 8.7], [-0.01, 11.42, 8.7], [1.67, 4.52, 8.98], [1.19, 1.66, 8.98], [-2.88, 5.88, 10.76], [0.02, 3.02, 10.76], [-2.49, 8.5, 10.73], [5.35, 5.64, 10.73], [1.24, 1.62, 12.47], [1.62, 4.47, 12.47], [0.0, 0.0, 12.75], [2.86, 2.86, 12.75], [-1.24, 9.82, 13.03], [-1.62, 6.96, 13.03], [2.89, 5.57, 14.77], [-0.03, 8.43, 14.77], [2.48, 2.93, 14.77], [-5.34, 5.79, 14.77], [-1.62, 6.96, 16.51], [-1.24, 9.82, 16.51], [2.86, 2.86, 16.79], [0.0, 0.0, 16.79], [1.62, 4.47, 17.07], [1.24, 1.62, 17.07], [-2.89, 5.87, 18.81], [0.03, 3.01, 18.81], [-2.48, 8.51, 18.81], [5.34, 5.65, 18.81], [1.32, 1.6, 20.62], [1.56, 4.42, 20.55], [-5.7, 5.72, 20.84], [2.89, 2.91, 20.84], [-1.26, 9.88, 21.13], [-1.55, 7.06, 21.13], [2.79, 5.7, 22.66], [-0.23, 8.37, 22.99], [2.61, 3.13, 22.96], [-5.23, 5.73, 22.86], [-1.77, 7.03, 24.64], [-0.75, 9.79, 25.07], [2.93, 3.22, 25.07], [-0.02, 0.31, 24.84], [2.31, 5.25, 25.17], [0.61, 3.1, 25.15], [-2.94, 5.52, 6.86], [0.09, 2.67, 6.86], [2.56, 8.66, 6.69], [0.3, 5.81, 6.69], [4.04, 6.89, 8.49], [-1.18, 4.03, 8.48], [2.87, 8.56, 8.7], [-0.01, 5.71, 8.7], [-4.04, 4.52, 8.98], [1.19, 7.38, 8.98], [2.84, 5.88, 10.76], [0.02, 8.74, 10.76], [-2.49, 2.78, 10.73], [-0.37, 5.64, 10.73], [1.24, 7.33, 12.47], [-4.1, 4.47, 12.47], [0.0, 5.72, 12.75], [2.86, 8.58, 12.75], [-1.24, 4.1, 13.03], [4.1, 6.96, 13.03], [-2.83, 5.57, 14.77], [-0.03, 2.71, 14.77], [2.48, 8.65, 14.77], [0.38, 5.79, 14.77], [4.1, 6.96, 16.51], [-1.24, 4.1, 16.51], [2.86, 8.58, 16.79], [0.0, 5.72, 16.79], [-4.1, 4.47, 17.07], [1.24, 7.33, 17.07], [2.83, 5.87, 18.81], [0.03, 8.73, 18.81], [-2.48, 2.79, 18.81], [-0.38, 5.65, 18.81], [1.3, 7.23, 20.47], [-4.14, 4.46, 20.47], [-0.02, 5.73, 20.82], [2.8, 8.59, 20.83], [-1.34, 4.18, 21.06], [4.18, 7.05, 21.04], [-2.8, 5.71, 22.77], [0.02, 2.8, 22.64], [2.19, 8.47, 22.8], [0.33, 5.7, 22.89], [4.22, 7.07, 24.04], [-1.64, 4.16, 24.11], [2.91, 8.41, 24.77], [-0.04, 5.13, 24.9], [-3.25, 4.94, 26.92], [0.19, 7.64, 26.89], [-3.44, 5.84, 41.01], [1.13, 2.42, 39.15], [-3.44, 5.85, 37.18], [1.13, 2.41, 35.15], [-3.44, 5.85, 33.19], [1.04, 2.48, 31.2], [-3.56, 5.87, 29.66], [0.85, 2.43, 27.1], [-0.01, 4.7, 41.01], [-1.16, 6.99, 39.15], [-0.01, 4.71, 37.18], [-1.16, 6.99, 35.15], [-0.01, 4.7, 33.19], [-1.18, 6.96, 31.15], [0.25, 4.77, 29.2], [-1.74, 6.68, 26.74], [1.13, 8.13, 41.01], [-0.01, 10.42, 39.15], [1.14, 8.14, 37.18], [-0.01, 10.42, 35.15], [1.13, 8.13, 33.19], [-0.15, 10.41, 31.24], [1.18, 8.16, 29.68], [0.39, 9.7, 26.99], [4.56, 6.99, 41.01], [-2.3, 3.56, 39.15], [4.57, 6.99, 37.18], [-2.3, 3.56, 35.15], [4.56, 6.99, 33.19], [-2.17, 3.57, 31.4], [4.55, 6.6, 29.0], [-2.2, 3.58, 28.06], [3.42, 3.56, 41.01], [2.28, 5.85, 39.15], [3.42, 3.56, 37.18], [2.28, 5.85, 35.15], [3.42, 3.56, 33.19], [2.32, 5.8, 31.23], [3.39, 3.57, 29.0], [1.81, 6.3, 26.97]], "largest_force_eV_per_A": 0.045}, "notes_on_the_results": {"warnings": ["The Fermi level has reached r²SCAN's own conduction band, whose carriers hold it back, so the barriers are less sure. The edges are read just behind the relaxed atoms.", "A negative barrier's size isn't reliable, since the edges were corrected after the charge had settled, and the k-mesh misses the band's extremum. It means that there is little or no barrier, and that the other is about the gap.", "The joined cell has rearranged, moving an atom of O in SrSnO₃ by 2.1 Å, and another search could end elsewhere.", "The crystals have begun to react or mix, and the values include that. These atoms have lost at least half of their shortest bonds to their own crystal, and are bonded to the other: 2 O of SrSnO₃ (from Sn to Tm).", "The 4f electrons of Tm are held in the core, as for a trivalent atom. The earlier builds, which ran the first relaxations and any first HSE06 run, had pslibrary's PAW files with an added f projector that was set by agreement with VASP."]}, "run_times": ["structure search with the learned potential PET-MAD and D3 (140 atoms): 378 s on 16 vCPUs (AMD EPYC).", "r²SCAN+rVV10 potentials and edges of a bulk crystal in our DFT code (20 atoms): 15 s on 16 vCPUs (AMD EPYC).", "HSE06 band edges of a bulk crystal in our DFT code (20 atoms): 12 s on 60 vCPUs (AMD EPYC).", "r²SCAN+rVV10 relaxation of a slab in our DFT code, 3 runs (40 to 140 atoms): 55 to 429 s each on 16 vCPUs (Intel Xeon).", "r²SCAN+rVV10 single point of a slab in our DFT code, 3 runs (40 to 140 atoms): 76 to 455 s each on 16 vCPUs (Intel Xeon).", "r²SCAN+rVV10 single point of a slab in our DFT code (140 atoms): 139 s on 32 vCPUs (AMD EPYC).", "r²SCAN+rVV10 single point of a slab in our DFT code (100 atoms): 167 s on 16 vCPUs (Intel Xeon).", "r²SCAN+rVV10 single point of a slab in our DFT code (40 atoms): 70 s on 8 vCPUs (AMD EPYC).", "potentials and band edges of a bulk crystal in our DFT code, in r²SCAN+rVV10 (20 atoms): 8 s on 16 vCPUs (Intel Xeon).", "HSE06 band edges of SrSnO₃, at listed points and over the zone, in our DFT code (20 atoms): 17 s on 16 vCPUs (AMD EPYC)."]}